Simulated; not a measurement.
{"material": "amorphous Si₈₀Mg₂₀ oxynitride with 39% N", "family": "silicate, aluminate and oxynitride glasses", "design": {"Al": 0, "Mg": 20, "Sr": 0, "La": 0, "Y": 0, "Sc": 0, "Ta": 0, "Ti": 0, "nitrogen": 39}, "nominal_atomic_percent": {"Si": 31.92, "Mg": 7.98, "O": 36.66, "N": 23.44}, "method": "One small cell of this glass, which a learned potential quenched from the melt. r²SCAN in the DFT code relaxed the atoms without spin, in a cell whose volume the potential had set, and HSE06 was run on the result. A gap lies between a cell's highest filled and lowest empty levels at Γ, so tail and defect states count. The formation energy is from the elements' crystals and O₂ and N₂ molecules, with no correction. The quench is many orders of magnitude faster than any real melt's, and the glass has no hydrogen or pores, so a deposited film may be denser or lighter. This composition may crystallise, unmix or lose nitrogen when it is really melted.", "check_against_measurements": "None of these values has been checked against measurements.", "atoms_in_the_cell": {"Mg": 6, "N": 18, "O": 29, "Si": 25}, "shows_crystalline_order": false, "formation_energy_ev_per_atom": -2.081, "r2scan_gap_ev": 3.078, "hse06_gap_ev": 4.02, "relaxation": {"converged": true, "steps": 8, "energy_change_ev": -0.192, "largest_force_left_ev_per_angstrom": 0.018}, "structure_from_the_learned_potential": {"cubic_cell_side_angstrom": 9.886, "positions_angstrom": {"Mg": [[2.246, 0.458, 5.125], [4.616, 2.251, 3.085], [7.209, 0.378, 9.319], [4.256, 7.532, 5.827], [6.498, 7.547, 4.24], [0.874, 7.686, 7.046]], "N": [[7.868, 3.267, 5.689], [7.99, 9.715, 1.391], [5.2, 3.595, 4.629], [0.464, 7.609, 3.275], [3.67, 0.76, 2.283], [0.955, 9.063, 0.94], [4.703, 2.646, 9.832], [3.607, 9.345, 9.442], [6.475, 1.482, 3.41], [2.318, 1.504, 0.095], [7.044, 2.165, 8.243], [7.71, 6.644, 1.969], [7.679, 6.712, 8.959], [0.668, 4.209, 5.001], [0.469, 9.432, 5.715], [3.196, 4.572, 6.616], [2.809, 4.869, 3.999], [3.366, 5.104, 9.554]], "O": [[9.526, 1.784, 7.29], [0.122, 0.397, 3.228], [4.201, 6.993, 7.887], [8.927, 6.938, 6.952], [4.552, 2.184, 7.019], [8.532, 5.901, 4.451], [4.964, 6.373, 4.195], [0.746, 6.061, 8.626], [9.744, 1.711, 0.929], [6.41, 7.643, 6.221], [5.706, 0.532, 0.801], [1.599, 2.846, 2.513], [8.23, 8.371, 4.088], [8.845, 4.298, 7.889], [1.519, 6.351, 1.21], [8.07, 3.66, 3.366], [5.386, 4.424, 7.928], [5.664, 8.883, 2.949], [5.411, 7.357, 0.463], [8.345, 9.317, 7.668], [4.449, 4.184, 2.212], [6.123, 8.785, 8.391], [2.789, 2.4, 4.943], [2.14, 6.844, 5.908], [3.714, 9.166, 4.697], [0.987, 3.955, 0.251], [1.069, 9.523, 8.152], [3.069, 8.003, 2.44], [6.108, 4.961, 0.498]], "Si": [[2.066, 5.308, 5.489], [8.968, 5.864, 8.221], [6.916, 2.841, 4.277], [4.66, 4.24, 0.563], [8.849, 4.315, 4.682], [9.747, 8.985, 4.196], [4.777, 8.148, 9.085], [1.53, 7.787, 1.953], [9.707, 0.202, 7.152], [8.76, 6.93, 3.167], [6.591, 0.258, 2.219], [4.04, 1.019, 0.574], [6.817, 6.451, 0.587], [1.681, 5.366, 9.855], [4.003, 5.303, 7.975], [4.03, 3.21, 5.896], [4.471, 4.938, 3.719], [5.5, 2.773, 8.295], [7.378, 7.862, 7.536], [8.249, 2.868, 7.323], [1.255, 2.514, 0.92], [1.826, 3.483, 3.943], [9.575, 0.233, 1.609], [1.932, 9.778, 9.577], [4.008, 9.192, 3.057]]}}, "structure_relaxed_by_dft": {"cubic_cell_side_angstrom": 9.886, "positions_angstrom": {"Mg": [[2.137, 0.525, 4.638], [4.657, 2.228, 3.109], [7.202, 0.405, 9.356], [4.257, 7.577, 5.816], [6.542, 7.474, 4.271], [0.881, 7.712, 7.039]], "N": [[7.892, 3.278, 5.699], [8.004, 9.679, 1.415], [5.211, 3.593, 4.62], [0.469, 7.608, 3.277], [3.641, 0.741, 2.345], [0.98, 9.035, 0.954], [4.697, 2.633, 9.838], [3.615, 9.34, 9.477], [6.505, 1.467, 3.427], [2.32, 1.491, 0.127], [7.011, 2.161, 8.231], [7.682, 6.625, 1.995], [7.667, 6.706, 8.96], [0.669, 4.288, 4.959], [0.47, 9.455, 5.707], [3.202, 4.622, 6.584], [2.81, 4.928, 3.966], [3.357, 5.098, 9.543]], "O": [[9.521, 1.789, 7.329], [0.193, 0.372, 3.248], [4.202, 7.005, 7.885], [8.95, 6.94, 6.966], [4.52, 2.212, 7.006], [8.503, 5.928, 4.467], [4.983, 6.36, 4.209], [0.747, 6.058, 8.648], [9.735, 1.667, 0.936], [6.431, 7.627, 6.24], [5.694, 0.53, 0.854], [1.564, 2.831, 2.529], [8.228, 8.378, 4.087], [8.836, 4.295, 7.93], [1.508, 6.305, 1.239], [8.075, 3.681, 3.367], [5.377, 4.436, 7.937], [5.683, 8.856, 2.969], [5.411, 7.346, 0.462], [8.363, 9.314, 7.686], [4.433, 4.159, 2.211], [6.113, 8.81, 8.396], [2.77, 2.444, 4.883], [2.137, 6.894, 5.886], [3.666, 9.165, 4.67], [0.967, 3.938, 0.269], [1.07, 9.51, 8.171], [3.106, 7.961, 2.422], [6.108, 4.947, 0.517]], "Si": [[2.073, 5.363, 5.459], [8.967, 5.871, 8.22], [6.961, 2.818, 4.273], [4.662, 4.232, 0.563], [8.836, 4.346, 4.682], [9.734, 8.964, 4.215], [4.788, 8.152, 9.098], [1.561, 7.751, 1.963], [9.721, 0.206, 7.159], [8.755, 6.935, 3.16], [6.612, 0.231, 2.242], [4.028, 1.006, 0.619], [6.814, 6.441, 0.591], [1.678, 5.346, 9.859], [4.003, 5.32, 7.97], [4.014, 3.231, 5.867], [4.483, 4.936, 3.709], [5.474, 2.783, 8.292], [7.38, 7.871, 7.563], [8.233, 2.869, 7.341], [1.231, 2.49, 0.924], [1.822, 3.556, 3.909], [9.588, 0.186, 1.618], [1.94, 9.773, 9.592], [4.041, 9.152, 3.058]]}}, "run_times": ["a learned potential's quench at 7 K/ps in LAMMPS, 4 melts to a run, 4 runs (401 atoms): 3,437 to 3,903 s each on 4 vCPUs (AMD EPYC).", "a learned potential's quench of 6 small cells in LAMMPS (78 atoms): 375 s on 4 vCPUs (AMD EPYC).", "r²SCAN relaxation, 6 runs (77 to 82 atoms): 13 to 43 s each on 16 vCPUs (AMD EPYC, Intel Xeon).", "r²SCAN single point, 6 runs (77 to 82 atoms): 5 to 11 s each on 16 vCPUs (AMD EPYC, Intel Xeon).", "HSE06 single point, 6 runs (77 to 82 atoms): 16 to 29 s each on 16 vCPUs (Intel Xeon)."]}